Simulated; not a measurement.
{"formula": "Fr3RuH7", "space_group": "Fmm2", "property": "Bader charges", "method": {"name": "r²SCAN, with Bader's analysis of the density", "program": "our DFT code", "known_error": "In our tests on over 100 crystals, our DFT code's and VASP's mean charges of an element differed by 0.01 e in the median, and by about 0.3 e at most, in perchlorates, where our DFT code's match a calculation with all the electrons."}, "notes": ["Sites are numbered by element in the order of the structure's list, and are given only where an element's atoms differ by 0.05 e or more.", "A Bader charge is not an oxidation state: in a salt it's usually smaller, and in an alloy it also counts how the atoms share the space.", "Our own script averages the atoms' charges, and gives any maximum of the density on a bond between two like atoms of a non-metal or metalloid to those atoms.", "The values leave out spin–orbit coupling.", "The remaining notes are on the crystal's structure and ground state.", "Nearly all the compounds of Fr from which the hull is built are copies of like elements' compounds, so a missing competing phase is likelier than usual.", "The gap in r²SCAN is typically 20 to 30% too narrow, by our tests."], "structure": {"cell": {"a": 9.211, "b": 9.941, "c": 9.071}, "sites": [["Fr", "4a", 0, 0, 0], ["Fr", "8b", 0.25, 0.25, 0.2421], ["Ru", "4a", 0, 0, 0.4877], ["H", "4a", 0, 0, 0.6728], ["H", "8c", 0, 0.1744, 0.4882], ["H", "8d", 0.1012, 0, 0.3385], ["H", "8d", 0.1741, 0, 0.5382]], "relaxed_in": "r²SCAN", "starting_structure": "a guess, made by putting other elements into another crystal's structure, with its cell estimated from like compounds, by learned potentials and a fit to DFT's volumes"}, "values": {"mean_charges_e": {"Fr": 0.79, "Ru": 0.43, "H": -0.4}, "charges_of_unlike_sites_e": {"H1": -0.4, "H2": -0.48, "H3": -0.34, "H4": -0.38}, "mean_basin_volumes_Å3": {"Fr": 40.6, "Ru": 17.5, "H": 9.8}}, "ground_state": {"method": "r²SCAN", "program": "our DFT code", "energy_above_hull_meV_per_atom": 0, "magnetic_order": "none"}, "run_times": {"this_property": ["Our DFT code, r²SCAN single point with Bader charges (11 atoms, 6×6×6 k-mesh): 17 s on 4 vCPUs (AMD EPYC)."]}}